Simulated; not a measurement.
{"formula": "CaAl2B28", "space_group": "P1", "property": "elastic stiffness", "method": {"name": "r²SCAN, from the stresses under strains of about 1% with the atoms relaxed, at 0 K", "program": "dft", "known_error": "In our tests of r²SCAN on semiconductors and insulators without moments, the bulk modulus was typically 6% from the measured one (167 crystals), and the shear modulus 4%, mostly too high (57)."}, "notes": ["The constants are the independent ones, in Voigt's notation, with x along a and y in the plane of a and b.", "The first three moduli are a polycrystal's, as Hill's means of Reuss's and Voigt's bounds, and they give the sound speeds and the Debye temperature. The hydrostatic bulk modulus is a single crystal's, in the limit of zero pressure. The minimum conductivity is Cahill's estimate of what vibrations alone would carry in the same solid fully disordered, at high temperature, and isn't the crystal's.", "An elastically stable crystal can still have unstable vibrations."], "values": {"bulk_modulus_GPa": 193, "shear_modulus_GPa": 198, "young_modulus_GPa": 442, "poisson_ratio": 0.12, "elastically_stable": true, "elastic_constants_GPa": {"C11": 423, "C12": 66.1, "C13": 80.0, "C22": 437, "C23": 62.4, "C33": 471, "C44": 213, "C55": 209, "C66": 204, "C14": -30.1, "C15": -27.2, "C16": 0.2, "C24": 39.0, "C25": 2.2, "C26": 17.5, "C34": 12.1, "C35": -23.8, "C36": -2.4, "C45": 10.1, "C46": -2.0, "C56": -11.2}, "density_g_per_cm3": 2.67, "hydrostatic_bulk_modulus_GPa": 192, "bulk_modulus_bounds_GPa": [192, 194], "shear_modulus_bounds_GPa": [195, 200], "universal_anisotropy_index": 0.14, "bulk_over_shear_modulus": 0.98, "young_moduli_along_x_y_z_GPa": [394, 411, 447], "linear_compressibilities_along_x_y_z_per_TPa": [1.79, 1.81, 1.6], "longitudinal_sound_speed_km_per_s": 13.1, "transverse_sound_speed_km_per_s": 8.61, "mean_sound_speed_km_per_s": 9.43, "debye_temperature_K": 1405, "minimum_lattice_thermal_conductivity_W_per_m_K": 4.2}, "structure": {"cell": {"a": 7.219, "b": 7.221, "c": 10.951, "alpha": 103.19, "beta": 101, "gamma": 111.19}, "sites": [["Ca", "1a", -0.001, 0.001, 0.0027], ["Ca", "1a", 0.2029, 0.4708, 0.2692], ["Al", "1a", 0.5594, 0.1821, 0.6188], ["Al", "1a", 0.5858, 0.4742, 0.8871], ["Al", "1a", 0.6202, 0.7693, 0.153], ["Al", "1a", 0.9386, 0.5248, 0.5815], ["B", "1a", 0.1976, 0.6002, 0.7769], ["B", "1a", 0.1992, 0.2538, 0.4367], ["B", "1a", 0.1993, 0.0945, 0.2757], ["B", "1a", 0.2009, 0.7591, 0.9365], ["B", "1a", 0.2181, 0.1121, 0.5499], ["B", "1a", 0.218, 0.3615, 0.7995], ["B", "1a", 0.2229, 0.615, 0.0527], ["B", "1a", 0.2283, 0.8652, 0.3008], ["B", "1a", 0.2301, 0.3697, 0.9679], ["B", "1a", 0.2387, 0.8718, 0.4673], ["B", "1a", 0.3502, 0.61, 0.9299], ["B", "1a", 0.3564, 0.1122, 0.4258], ["B", "1a", 0.3665, 0.2794, 0.7102], ["B", "1a", 0.3683, 0.6792, 0.6808], ["B", "1a", 0.3722, 0.5211, 0.5263], ["B", "1a", 0.3755, 0.0217, 0.0265], ["B", "1a", 0.3771, 0.1821, 0.1865], ["B", "1a", 0.3782, 0.7884, 0.2145], ["B", "1a", 0.3997, 0.2849, 0.0525], ["B", "1a", 0.4057, 0.7887, 0.551], ["B", "1a", 0.5111, 0.5193, 0.6792], ["B", "1a", 0.5129, 0.0218, 0.1824], ["B", "1a", 0.5584, 0.19, 0.9691], ["B", "1a", 0.5612, 0.9415, 0.7215], ["B", "1a", 0.5627, 0.4445, 0.2221], ["B", "1a", 0.567, 0.6973, 0.4708], ["B", "1a", 0.5668, 0.1792, 0.8095], ["B", "1a", 0.5755, 0.6892, 0.314], ["B", "1a", 0.6158, 0.7812, 0.9607], ["B", "1a", 0.6266, 0.7729, 0.8007], ["B", "1a", 0.6286, 0.0248, 0.0509], ["B", "1a", 0.6279, 0.5267, 0.5514], ["B", "1a", 0.6322, 0.2879, 0.4614], ["B", "1a", 0.6335, 0.2752, 0.3023], ["B", "1a", 0.6774, 0.4439, 0.0928], ["B", "1a", 0.6875, 0.9495, 0.5919], ["B", "1a", 0.7915, 0.1799, 0.2203], ["B", "1a", 0.792, 0.6859, 0.7218], ["B", "1a", 0.8205, 0.6796, 0.0622], ["B", "1a", 0.8182, 0.4449, 0.2459], ["B", "1a", 0.8169, 0.2842, 0.0856], ["B", "1a", 0.8251, 0.1905, 0.5585], ["B", "1a", 0.8205, 0.9488, 0.7466], ["B", "1a", 0.8231, 0.7889, 0.5892], ["B", "1a", 0.8378, 0.3582, 0.8423], ["B", "1a", 0.8415, 0.8555, 0.3467], ["B", "1a", 0.9623, 0.6011, 0.8063], ["B", "1a", 0.9606, 0.0951, 0.305], ["B", "1a", 0.9711, 0.1025, 0.4724], ["B", "1a", 0.9724, 0.6033, 0.9723], ["B", "1a", 0.9722, 0.3529, 0.7235], ["B", "1a", 0.9762, 0.853, 0.2239], ["B", "1a", 0.9922, 0.2121, 0.8363], ["B", "1a", 0.9927, 0.3721, 0.9951], ["B", "1a", 0.9968, 0.7099, 0.3366], ["B", "1a", 1.0004, 0.864, 0.4958]], "relaxed_in": "r²SCAN", "starting_structure": "a guess, made by putting other elements into another crystal's structure, and relaxing or resizing it with learned potentials"}, "ground_state": {"method": "r²SCAN", "program": "dft", "energy_above_hull_meV_per_atom": 0, "magnetic_order": "none"}, "notes_on_the_results": {"notes": ["The remaining notes are on the crystal's structure and ground state.", "At its size, the gap in r²SCAN is typically 20 to 40% too narrow, by our tests, and can be under half the real one."]}, "run_times": {"this_property": ["r²SCAN relaxation in a fixed cell for the elastic constants, 13 runs (62 atoms, 48 k-points): from 31 s (2 steps) to 1.9 min (5 steps) on 16 vCPUs, summing to 13 min."]}}